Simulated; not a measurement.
{"material": "Fm-3m LiI(110) on Pbam Pb₃O₄(100)", "family": "junctions of semiconductors and insulators", "design": {"substrate": "Pb3O4", "film": "LiI", "fit": 1}, "method": "One abrupt interface between two stoichiometric slabs in vacuum, at 0 K, with the film strained to the substrate. Indices are on the axes of each space group's standard setting. Each crystal was relaxed beforehand in r²SCAN+rVV10 in VASP. The learned potential PET-MAD ranked its faces and endings, and with D3 chose the arrangement, and but for magnetic metals and some other magnets set the film's thinning and inner displacements and each slab's far face, which DFT holds as they are. r²SCAN+rVV10 in our DFT code (PAW, 480 eV, dipole correction) relaxed up to 6 Å on each side of the interface, and the same atoms of each slab alone, for up to three pairs of endings. The values are those of the pair with the highest work of separation less the cost of its two cuts, which is the potential's less what the bare slabs gain in DFT. Band edges are those of the unstrained bulk crystals in HSE06, plus any spin–orbit shift from r²SCAN in VASP, lined up by the atoms' potentials in each slab's middle, and followed to the interface along any field there.", "check_against_measurements": {"summary": "The valence offsets were compared with published measurements on 103 pairs, whatever face was measured, and the conduction offsets on 40, many of them derived from measured gaps. They were 0.91 and 0.93 eV off (root mean square). Half of the valence offsets were within 0.38 eV, but 19 missed by over 1 eV, and the worst by 3.9 eV. Sorted afterwards, those with a face that is said to be made neutral by a partly filled plane, or with a warning of a field, did no better than predicting no change, and those with a gap of over 6 eV were about 1.2 eV off. The work and the dipole are unchecked. About a fifth of the library was added after this comparison: most of its magnets, ordered alloys and semimetals, every crystal of over 24 atoms, and those with Pr, Nd or a noble gas.", "properties": {"valence offset": {"bar": "missed, with a mean error in a change of 0.92 eV, against a bar of 0.35 and 1.76 for predicting no change", "least_change_taken_as_resolved": "0.95 eV"}, "conduction offset": {"bar": "missed, with a mean error in a change of 0.70 eV, against a bar of 0.35 and 1.42 for predicting no change", "least_change_taken_as_resolved": "0.95 eV"}}}, "known_limit": "Our DFT code often warns that a k-mesh, which is shifted off Γ, lacks the crystal's symmetry. For 107 bulk crystals with that warning, the HSE06 gaps were within 0.1 eV of VASP's. Its effect on the slabs is untested.", "warnings": ["Nothing tests how far the two crystals would react in time, or whether this interface could be grown. Other faces, endings or oxygen contents can give very different values."], "substrate": {"formula": "Pb3O4", "space_group": "Pbam", "lattice_lengths_A": [6.808, 9.883, 3.439], "face": "(100)", "cells_in_the_ending": 1, "outer_planes_before_relaxing": "O₂, Pb₃ at 1.1 Å, O₂ at 2.2 Å", "on_the_relaxed_bare_face": "each element's outermost atom lies at a depth of 0.0 Å for O and 0.9 Å for Pb", "hse06_gap_eV": 1.74, "r2scan_rvv10_gap_without_spin_orbit_coupling_eV": 1.23, "spin_orbit_coupling_included": true, "bare_ionisation_energy_eV": 6.44, "bare_electron_affinity_eV": 4.7}, "film": {"formula": "LiI", "space_group": "Fm-3m", "lattice_lengths_A": [5.97, 5.97, 5.97], "face": "(110)", "cells_in_the_ending": 1, "outer_planes_before_relaxing": "LiI, LiI at 2.1 Å", "on_the_relaxed_bare_face": "each element's outermost atom lies at a depth of 0.0 Å for I and 0.4 Å for Li", "note": "The lattice lengths are the unstrained crystal's, and the bare levels the strained film's.", "hse06_gap_eV": 4.96, "r2scan_rvv10_gap_without_spin_orbit_coupling_eV": 4.96, "spin_orbit_coupling_included": true, "bare_ionisation_energy_eV": 6.29, "bare_electron_affinity_eV": 1.32}, "fit": "4 cells of LiI(110) on 3 of Pb₃O₄(100), with [1-11] along [001], in 102.0 Å² and 219 atoms; the film is strained by +1.4% and −0.2% in the plane and −0.2% along its normal", "values": {"valence_offset_eV": 0.52, "conduction_offset_eV": 3.74, "work_of_separation_J_per_m2": 0.46, "shortest_distance_across_A": 1.88, "interface_dipole_eV": 0.36, "alignment": "staggered (type II), with the lower conduction edge in Pb₃O₄ and the higher valence edge in LiI"}, "standard_errors": {}, "definitions": {"valence_offset_eV": "The film's valence edge less the substrate's.", "conduction_offset_eV": "The film's conduction edge less the substrate's.", "work_of_separation_J_per_m2": "The energy to part the interface into two relaxed slabs, with the film still strained.", "shortest_distance_across_A": "The shortest distance between an atom of the substrate and one of the film.", "interface_dipole_eV": "How far joining raises the film's levels against the substrate's, from where a common vacuum level puts them."}, "search": ["the learned potential PET-MAD, with D3's dispersion, relaxed 32 placings, and has a work of separation of 0.51 J/m² for this one", "Pb₃O₄ ends, before relaxing and in one cell of its face, in O₂, Pb₃ at 1.1 Å, O₂ at 2.2 Å", "LiI ends, before relaxing and in one cell of its face, in LiI, LiI at 2.1 Å"], "other_endings": [], "bonding": "shortest distance across 1.88 Å (Li–O, the film's atom first); contacts within 1.17 times their covalent radii and 0.7 Å of both atoms' shortest: Li–O 2.9 per nm² at 1.88–1.92 Å", "structure": {"cell_A": [[-10.317, 0.0, 0.0], [-3.439, -9.883, 0.0], [0.0, 0.0, 56.0]], "symbols": "O O Pb Pb Pb O O O O Pb Pb Pb O O O O Pb Pb Pb O O O O Pb Pb Pb O O O O Pb Pb Pb O O O O Pb Pb Pb O O O O Pb Pb Pb O O O O Pb Pb Pb O O O O Pb Pb Pb O O O O Pb Pb Pb O O O O Pb Pb Pb O O O O Pb Pb Pb O O O O Pb Pb Pb O O O O Pb Pb Pb O O O O Pb Pb Pb O O O O Pb Pb Pb O O O O Pb Pb Pb O O O O Pb Pb Pb O O O O Pb Pb Pb O O O O Pb Pb Pb O O O O Pb Pb Pb O O Li I Li I Li I Li I Li I Li I Li I Li I Li I Li I Li I Li I Li I Li I Li I Li I Li I Li I Li I Li I Li I Li I Li I Li I Li I Li I Li I Li I Li I Li I Li I Li I Li I Li I Li I Li I", "substrate_atoms": 147, "positions_from_the_learned_potential_A": [[-8.59, -8.88, 7.23], [-10.32, -1.88, 7.26], [-8.6, -6.78, 8.28], [-10.31, -9.83, 8.14], [-8.6, -2.94, 8.24], [-10.31, -7.9, 9.28], [-8.6, -0.9, 9.32], [-8.6, -5.84, 10.52], [-10.32, -3.04, 10.61], [-8.59, -8.05, 11.6], [-10.32, -4.93, 11.64], [-8.6, -1.83, 11.64], [-10.32, -6.85, 12.64], [-8.6, -4.05, 12.73], [-8.6, -8.99, 13.92], [-10.32, -1.91, 14.02], [-8.6, -6.79, 14.98], [-6.88, 0.0, 15.03], [-8.6, -3.09, 15.08], [-10.32, -7.97, 16.04], [-8.6, -0.89, 16.14], [-8.6, -5.83, 17.33], [-10.32, -3.03, 17.42], [-8.6, -8.04, 18.38], [-10.32, -4.94, 18.43], [-8.6, -1.85, 18.49], [-10.32, -6.85, 19.45], [-8.6, -4.05, 19.54], [-8.6, -8.99, 20.73], [-10.32, -1.91, 20.83], [-8.6, -6.79, 21.79], [-6.88, 0.0, 21.84], [-8.6, -3.09, 21.89], [-10.32, -7.97, 22.85], [-8.6, -0.89, 22.95], [-8.6, -5.83, 24.14], [-10.32, -3.03, 24.23], [-8.6, -8.06, 25.11], [-10.31, -4.94, 25.24], [-8.59, -1.84, 25.25], [-10.3, -6.86, 26.24], [-8.6, -4.08, 26.38], [-8.64, -8.98, 27.47], [-10.31, -2.04, 27.62], [-8.58, -6.88, 28.39], [-6.85, -0.06, 28.66], [-8.57, -3.14, 28.68], [-10.25, -8.07, 29.74], [-8.64, -0.9, 29.72], [-5.15, -8.88, 7.23], [-6.88, -1.88, 7.26], [-5.16, -6.78, 8.28], [-6.88, -9.83, 8.14], [-5.16, -2.94, 8.24], [-6.88, -7.9, 9.28], [-5.16, -0.9, 9.32], [-5.16, -5.84, 10.52], [-6.88, -3.04, 10.61], [-5.16, -8.05, 11.6], [-6.88, -4.93, 11.64], [-5.16, -1.83, 11.64], [-6.88, -6.85, 12.64], [-5.16, -4.05, 12.73], [-5.16, -8.99, 13.92], [-6.88, -1.91, 14.02], [-5.16, -6.79, 14.98], [-3.44, 0.0, 15.03], [-5.16, -3.09, 15.08], [-6.88, -7.97, 16.04], [-5.16, -0.89, 16.14], [-5.16, -5.83, 17.33], [-6.88, -3.03, 17.42], [-5.16, -8.04, 18.38], [-6.88, -4.94, 18.43], [-5.16, -1.85, 18.49], [-6.88, -6.85, 19.45], [-5.16, -4.05, 19.54], [-5.16, -8.99, 20.73], [-6.88, -1.91, 20.83], [-5.16, -6.79, 21.79], [-3.44, 0.0, 21.84], [-5.16, -3.09, 21.89], [-6.88, -7.97, 22.85], [-5.16, -0.89, 22.95], [-5.16, -5.83, 24.14], [-6.88, -3.03, 24.23], [-5.16, -8.04, 25.18], [-6.88, -4.94, 25.25], [-5.15, -1.83, 25.25], [-6.9, -6.85, 26.27], [-5.15, -4.06, 26.37], [-5.13, -9.05, 27.48], [-6.89, -1.99, 27.65], [-5.05, -6.9, 28.63], [-3.42, -0.01, 28.63], [-5.12, -3.08, 28.63], [-6.87, -7.91, 29.41], [-5.11, -0.96, 29.59], [-12.03, -8.88, 7.23], [-3.44, -1.88, 7.26], [-12.04, -6.78, 8.28], [-3.44, -9.83, 8.14], [-1.72, -2.94, 8.24], [-3.44, -7.9, 9.28], [-1.72, -0.9, 9.32], [-12.04, -5.84, 10.52], [-3.44, -3.04, 10.61], [-12.03, -8.05, 11.6], [-3.44, -4.93, 11.64], [-1.72, -1.83, 11.64], [-3.44, -6.85, 12.64], [-1.72, -4.05, 12.73], [-12.04, -8.99, 13.92], [-3.44, -1.91, 14.02], [-12.04, -6.79, 14.98], [0.0, 0.0, 15.03], [-1.72, -3.09, 15.08], [-3.44, -7.97, 16.04], [-1.72, -0.89, 16.14], [-12.04, -5.83, 17.33], [-3.44, -3.03, 17.42], [-12.04, -8.04, 18.38], [-3.44, -4.94, 18.43], [-1.72, -1.85, 18.49], [-3.44, -6.85, 19.45], [-1.72, -4.05, 19.54], [-12.04, -8.99, 20.73], [-3.44, -1.91, 20.83], [-12.04, -6.79, 21.79], [0.0, 0.0, 21.84], [-1.72, -3.09, 21.89], [-3.44, -7.97, 22.85], [-1.72, -0.89, 22.95], [-12.04, -5.83, 24.14], [-3.44, -3.03, 24.23], [-12.03, -8.04, 25.21], [-3.44, -4.95, 25.24], [-1.73, -1.82, 25.22], [-3.44, -6.86, 26.27], [-1.72, -4.07, 26.36], [-11.93, -9.01, 27.52], [-3.42, -1.93, 27.55], [-11.98, -6.97, 28.73], [-10.32, -0.1, 28.57], [-1.75, -3.16, 28.56], [-3.38, -8.15, 29.56], [-1.73, -0.99, 29.71], [-5.51, -4.49, 48.35], [-7.22, -2.03, 48.77], [-5.51, -0.77, 46.86], [-3.79, -3.25, 46.58], [-5.52, -4.48, 44.45], [-7.23, -2.02, 44.54], [-5.51, -0.79, 42.46], [-3.79, -3.26, 42.46], [-5.51, -4.49, 40.35], [-7.23, -2.02, 40.35], [-5.51, -0.79, 38.25], [-3.79, -3.26, 38.25], [-5.51, -4.48, 36.2], [-7.24, -1.98, 36.2], [-5.4, -0.83, 34.12], [-3.58, -3.13, 34.22], [-5.48, -4.42, 32.88], [-6.91, -2.37, 32.05], [-2.07, -2.02, 48.35], [-7.22, -9.44, 48.77], [-5.51, -8.18, 46.86], [-0.35, -0.78, 46.58], [-2.08, -2.01, 44.45], [-7.23, -9.44, 44.54], [-5.51, -8.2, 42.46], [-0.35, -0.79, 42.46], [-2.07, -2.02, 40.35], [-7.23, -9.43, 40.35], [-5.51, -8.2, 38.25], [-0.35, -0.79, 38.25], [-2.03, -1.96, 36.2], [-7.23, -9.44, 36.3], [-5.47, -7.84, 33.85], [-10.53, -0.86, 33.73], [-1.96, -1.07, 31.55], [-7.32, -9.25, 32.34], [-12.39, -9.43, 48.35], [-3.78, -6.97, 48.77], [-2.07, -5.71, 46.86], [-10.67, -8.19, 46.58], [-12.4, -9.42, 44.45], [-3.79, -6.96, 44.54], [-2.07, -5.73, 42.46], [-10.67, -8.2, 42.46], [-12.39, -9.43, 40.35], [-3.79, -6.96, 40.35], [-2.07, -5.73, 38.25], [-10.67, -8.2, 38.25], [-12.41, -9.44, 35.97], [-3.8, -7.02, 36.16], [-12.25, -5.57, 33.71], [-10.82, -8.2, 33.96], [-8.71, -0.36, 31.54], [-4.01, -6.34, 31.92], [-8.95, -6.96, 48.35], [-10.66, -4.5, 48.77], [-8.95, -3.24, 46.86], [-7.23, -5.72, 46.58], [-8.96, -6.95, 44.45], [-10.67, -4.49, 44.54], [-8.95, -3.26, 42.46], [-7.23, -5.73, 42.46], [-8.95, -6.96, 40.35], [-10.67, -4.49, 40.35], [-8.95, -3.26, 38.25], [-7.23, -5.73, 38.25], [-9.05, -7.05, 36.09], [-10.67, -4.49, 36.15], [-8.99, -3.44, 33.74], [-7.31, -5.72, 34.31], [-9.57, -7.71, 31.49], [-10.41, -4.79, 31.6]], "relaxed_positions_A": [[-8.59, -8.88, 7.23], [-10.32, -1.88, 7.26], [-8.6, -6.78, 8.28], [-10.31, -9.83, 8.14], [-8.6, -2.94, 8.24], [-10.31, -7.9, 9.28], [-8.6, -0.9, 9.32], [-8.6, -5.84, 10.52], [-10.32, -3.04, 10.61], [-8.59, -8.05, 11.6], [-10.32, -4.93, 11.64], [-8.6, -1.83, 11.64], [-10.32, -6.85, 12.64], [-8.6, -4.05, 12.73], [-8.6, -8.99, 13.92], [-10.32, -1.91, 14.02], [-8.6, -6.79, 14.98], [-6.88, 0.0, 15.03], [-8.6, -3.09, 15.08], [-10.32, -7.97, 16.04], [-8.6, -0.89, 16.14], [-8.6, -5.83, 17.33], [-10.32, -3.03, 17.42], [-8.6, -8.04, 18.38], [-10.32, -4.94, 18.43], [-8.6, -1.85, 18.49], [-10.32, -6.85, 19.45], [-8.6, -4.05, 19.54], [-8.6, -8.99, 20.73], [-10.32, -1.91, 20.83], [-8.6, -6.79, 21.79], [-6.88, 0.0, 21.84], [-8.6, -3.09, 21.89], [-10.32, -7.97, 22.85], [-8.6, -0.89, 22.95], [-8.6, -5.83, 24.14], [-10.32, -3.03, 24.23], [-8.6, -8.05, 25.11], [-10.31, -4.94, 25.24], [-8.59, -1.88, 25.31], [-10.3, -6.85, 26.23], [-8.6, -4.07, 26.36], [-8.63, -8.96, 27.45], [-10.3, -2.04, 27.65], [-8.56, -6.87, 28.38], [-6.83, -0.04, 28.64], [-8.57, -3.09, 28.79], [-10.24, -8.06, 29.72], [-8.63, -0.88, 29.72], [-5.15, -8.88, 7.23], [-6.88, -1.88, 7.26], [-5.16, -6.78, 8.28], [-6.88, -9.83, 8.14], [-5.16, -2.94, 8.24], [-6.88, -7.9, 9.28], [-5.16, -0.9, 9.32], [-5.16, -5.84, 10.52], [-6.88, -3.04, 10.61], [-5.16, -8.05, 11.6], [-6.88, -4.93, 11.64], [-5.16, -1.83, 11.64], [-6.88, -6.85, 12.64], [-5.16, -4.05, 12.73], [-5.16, -8.99, 13.92], [-6.88, -1.91, 14.02], [-5.16, -6.79, 14.98], [-3.44, 0.0, 15.03], [-5.16, -3.09, 15.08], [-6.88, -7.97, 16.04], [-5.16, -0.89, 16.14], [-5.16, -5.83, 17.33], [-6.88, -3.03, 17.42], [-5.16, -8.04, 18.38], [-6.88, -4.94, 18.43], [-5.16, -1.85, 18.49], [-6.88, -6.85, 19.45], [-5.16, -4.05, 19.54], [-5.16, -8.99, 20.73], [-6.88, -1.91, 20.83], [-5.16, -6.79, 21.79], [-3.44, 0.0, 21.84], [-5.16, -3.09, 21.89], [-6.88, -7.97, 22.85], [-5.16, -0.89, 22.95], [-5.16, -5.83, 24.14], [-6.88, -3.03, 24.23], [-5.16, -8.03, 25.18], [-6.88, -4.94, 25.25], [-5.15, -1.86, 25.29], [-6.9, -6.85, 26.26], [-5.15, -4.05, 26.35], [-5.12, -9.04, 27.46], [-6.88, -1.98, 27.65], [-5.03, -6.87, 28.64], [-3.41, 0.0, 28.61], [-5.13, -3.05, 28.67], [-6.84, -7.9, 29.38], [-5.1, -0.94, 29.57], [-12.03, -8.88, 7.23], [-3.44, -1.88, 7.26], [-12.04, -6.78, 8.28], [-3.44, -9.83, 8.14], [-1.72, -2.94, 8.24], [-3.44, -7.9, 9.28], [-1.72, -0.9, 9.32], [-12.04, -5.84, 10.52], [-3.44, -3.04, 10.61], [-12.03, -8.05, 11.6], [-3.44, -4.93, 11.64], [-1.72, -1.83, 11.64], [-3.44, -6.85, 12.64], [-1.72, -4.05, 12.73], [-12.04, -8.99, 13.92], [-3.44, -1.91, 14.02], [-12.04, -6.79, 14.98], [0.0, 0.0, 15.03], [-1.72, -3.09, 15.08], [-3.44, -7.97, 16.04], [-1.72, -0.89, 16.14], [-12.04, -5.83, 17.33], [-3.44, -3.03, 17.42], [-12.04, -8.04, 18.38], [-3.44, -4.94, 18.43], [-1.72, -1.85, 18.49], [-3.44, -6.85, 19.45], [-1.72, -4.05, 19.54], [-12.04, -8.99, 20.73], [-3.44, -1.91, 20.83], [-12.04, -6.79, 21.79], [0.0, 0.0, 21.84], [-1.72, -3.09, 21.89], [-3.44, -7.97, 22.85], [-1.72, -0.89, 22.95], [-12.04, -5.83, 24.14], [-3.44, -3.03, 24.23], [-12.03, -8.04, 25.22], [-3.44, -4.95, 25.24], [-1.72, -1.85, 25.27], [-3.44, -6.86, 26.25], [-1.72, -4.06, 26.35], [-11.93, -8.99, 27.52], [-3.42, -1.93, 27.54], [-11.97, -6.95, 28.74], [-10.31, -0.08, 28.56], [-1.76, -3.14, 28.61], [-3.38, -8.14, 29.55], [-1.73, -0.98, 29.69], [-5.51, -4.47, 48.4], [-7.22, -2.01, 48.82], [-5.51, -0.76, 46.9], [-3.79, -3.24, 46.62], [-5.52, -4.47, 44.5], [-7.24, -2.01, 44.58], [-5.52, -0.77, 42.5], [-3.8, -3.24, 42.5], [-5.52, -4.48, 40.4], [-7.24, -2.01, 40.4], [-5.52, -0.77, 38.29], [-3.8, -3.24, 38.29], [-5.53, -4.47, 36.27], [-7.25, -1.96, 36.15], [-5.38, -0.81, 34.18], [-3.57, -3.1, 34.22], [-5.48, -4.41, 32.94], [-6.9, -2.42, 31.98], [-2.07, -2.0, 48.4], [-7.22, -9.42, 48.82], [-5.51, -8.17, 46.9], [-0.36, -0.76, 46.62], [-2.08, -2.0, 44.5], [-7.24, -9.42, 44.58], [-5.52, -8.18, 42.5], [-0.36, -0.77, 42.5], [-2.08, -2.01, 40.4], [-7.24, -9.42, 40.4], [-5.52, -8.18, 38.29], [-0.36, -0.77, 38.29], [-2.09, -2.0, 36.33], [-7.22, -9.41, 36.3], [-5.52, -7.89, 33.94], [-10.52, -0.86, 33.63], [-1.97, -0.99, 31.55], [-7.35, -9.22, 32.31], [-12.39, -9.41, 48.4], [-3.78, -6.95, 48.82], [-2.07, -5.7, 46.9], [-10.67, -8.18, 46.62], [-12.4, -9.41, 44.5], [-3.8, -6.95, 44.58], [-2.08, -5.71, 42.5], [-10.67, -8.18, 42.5], [-12.39, -9.42, 40.4], [-3.8, -6.95, 40.4], [-2.08, -5.71, 38.29], [-10.67, -8.18, 38.29], [-12.38, -9.4, 36.1], [-3.79, -6.99, 36.13], [-12.34, -5.64, 33.91], [-10.85, -8.21, 33.92], [-8.68, -0.38, 31.58], [-4.03, -6.3, 31.88], [-8.95, -6.94, 48.4], [-10.66, -4.48, 48.82], [-8.95, -3.23, 46.9], [-7.23, -5.71, 46.62], [-8.96, -6.94, 44.5], [-10.68, -4.48, 44.58], [-8.96, -3.24, 42.5], [-7.24, -5.71, 42.5], [-8.96, -6.95, 40.4], [-10.67, -4.48, 40.4], [-8.96, -3.24, 38.29], [-7.24, -5.71, 38.29], [-9.01, -7.02, 36.21], [-10.67, -4.47, 36.13], [-8.95, -3.37, 33.89], [-7.33, -5.72, 34.32], [-9.6, -7.69, 31.49], [-10.38, -4.82, 31.5]], "largest_force_eV_per_A": 0.027}, "run_times": ["structure search with the learned potential PET-MAD and D3 (219 atoms): 489 s on 16 vCPUs (AMD EPYC).", "r²SCAN+rVV10 potentials and edges of a bulk crystal in our DFT code, 2 runs (2 to 14 atoms): 4 to 8 s each on 16 vCPUs (AMD EPYC).", "HSE06 band edges of a bulk crystal in our DFT code, 2 runs (2 to 14 atoms): 6 to 11 s each on 16 vCPUs (AMD EPYC, Intel Xeon).", "r²SCAN+rVV10 relaxation of a slab in our DFT code, 3 runs (72 to 219 atoms): 45 to 971 s each on 16 vCPUs (AMD EPYC, Intel Xeon).", "r²SCAN+rVV10 single point of a slab in our DFT code, 3 runs (72 to 219 atoms): 53 to 212 s each on 16 vCPUs (AMD EPYC, Intel Xeon)."]}